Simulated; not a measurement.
{"subject": "a clean grain boundary", "material": "Ge (diamond)", "boundary": "Σ11 (332)[1-10] symmetric tilt boundary", "method": "Plane-wave PAW DFT in our DFT code, at 0 K, without vibrations or spin–orbit coupling. The cell is a periodic bicrystal of 100 atoms, with two equivalent boundaries about 15 Å apart. r²SCAN relaxed its atoms (to 0.01 eV/Å, from a shaken start in place of the program's test for saddles) and its third vector, with the other two held at r²SCAN's bulk lattice. The boundary's energy is the bicrystal's excess over the perfect crystal, on the same k-points in the plane. The work of separation is the energy to part one boundary into two faces in the same repeat, so it has no plastic work and no larger reconstruction. The faces are as the cut leaves them, and may keep part of the boundary. r²SCAN relaxed the faces on a coarser mesh, and their energy is on the bicrystal's. The values in HSE06 and PBEsol are single points on r²SCAN's structures, scaled evenly to each method's own bulk volume. The bicrystal's mesh has 6 k-points (4 in HSE06), a Gaussian smearing of 0.01 eV is extrapolated to none, and the smooth cutoff's middle is 450 eV in r²SCAN, 300 eV in HSE06 and 450 eV in PBEsol. The search for lower electronic states was on for these energies.", "search": "Potentials only proposed the structures. 1,879 trials, many with annealing, varied the grains' slide and the boundary's number of atoms, in repeats of up to 2 coincidence cells. Most ran on Tersoff's and Kumagai's potentials for silicon, scaled to this lattice, and the learned potential PET-MAD ranked the best. The first two searches, which were independent, ended on the same energy. r²SCAN relaxed 3 candidates, and this is the lowest that ended soundly, or the simplest within 0.003 J/m² plus 0.7% of it. The cut is the weakest that the potential found among 68 flat and wavy ones, with the two weakest compared in r²SCAN.", "lab_check": "Our energies of semiconductors' boundaries have no lab check, as we found no usable measurement in Si or Ge.", "our_tests": "These are of samples from all our crystals. Of 62 boundaries searched again, about three times as long and from other seeds, 4 fell by 3 to 5% in energy and no other by over 1%. In 30, grains 1.7 times as thick changed the energy by 1.3% on average (at most 6.5%), and the excess volume by 0.03 Å (10% of its mean). Relaxing 13 again, with no symmetry and the program's own tolerances and test for saddles, left 12 within 0.5%, while one grain of the other transformed. On six, VASP's r²SCAN was within 3% of our DFT code's in the work of separation, and in the energy within 4%, or 0.003 J/m² for a twin of 0.02.", "doubts": ["Its work of separation is an upper bound, as a larger repeat or a further search may find a weaker cut.", "Some of these results are doubtful; see the notes after them."], "geometry": {"relation": "The upper grain is the lower one turned by 180° about the boundary's normal.", "disorientation_deg": 50.5, "lower_grain's_directions": {"x": "[1-10]", "y": "[11-3]"}, "r²SCAN_lattice_constants_A": [5.677, 5.677, 5.677], "in_series": ["symmetric tilt about [1-10], at 129.5° (the tilt angle, which is 0° on (001))", "the misorientation of the (113) twin, on other planes through [1-10], at 90.0° (the plane's inclination to (113))"]}, "boundary_energy_J_m2": {"r²SCAN": 0.363, "HSE06": 0.363, "PBEsol": 0.304}, "work_of_separation_J_m2": {"r²SCAN": 2.08, "HSE06": 2.1, "PBEsol": 1.89}, "agreement": "The methods agree on the sign of the boundary's energy, and span 16% of r²SCAN's value. The methods agree on the sign of the work of separation, and span 10% of r²SCAN's value.", "r²SCAN_plain_faces": {"about": "r²SCAN relaxed the perfect crystal's slab, 14 Å thick or more and in its smallest repeat, at the flat cut on this plane that the potential found weakest. Where the grains' planes differ, it's the mean of their two slabs. The work to those faces is the work of that cleaving less the boundary's energy.", "work_of_cleaving_the_perfect_crystal_J_m2": 2.49, "work_of_separation_to_those_faces_J_m2": 2.13}, "r²SCAN_form": {"about": "A bond joins atoms within 3.07 Å. An atom is disturbed if its nearest shells, of twelve or more atoms, lie, as a root mean square, over a tenth of the shortest bond from their places in either grain. A hole's radius is the distance from its middle to the nearest nucleus. Counts are for one boundary.", "excess_volume_A3_per_A2": 0.04, "repeat_in_coincidence_cells": 1, "repeat's_area_A2": 75.6, "the_boundary's_plane_is": "a glide plane", "disturbed_atoms_per_nm2": 29.1, "net_bonds_missing_per_nm2": 0.0, "bonds_cut_in_separation_per_nm2": 7.9, "shortest_distances_A": {"bicrystal": {"Ge–Ge": 2.38}, "bulk": {"Ge–Ge": 2.46}}, "roomiest_hole's_radius_A": {"bicrystal": 2.76, "bulk": 2.46}}, "r²SCAN_sites": {"about": "The 12 most disturbed of the boundary's unlike sites, and then the bulk's.", "columns": ["element", "height_over_the_boundary_A", "in_each_repeat", "bonds", "shortest_bond_A", "mean_bond_A", "voronoi_volume_A3", "bader_charge_e"], "rows": [["Ge", 0.18, 2, 4, 2.4, 2.43, 21.8, -0.03], ["Ge", 1.4, 2, 4, 2.42, 2.43, 22.7, -0.02], ["Ge", 2.21, 2, 4, 2.42, 2.42, 22.0, -0.03], ["Ge", 0.4, 2, 4, 2.45, 2.5, 24.3, 0.01], ["Ge", 0.62, 2, 4, 2.42, 2.44, 23.2, -0.01], ["Ge", 2.17, 2, 4, 2.47, 2.52, 25.7, 0.01], ["Ge", 2.89, 2, 4, 2.38, 2.41, 21.4, -0.02], ["Ge", 2.99, 2, 4, 2.42, 2.46, 22.8, 0.0], ["Ge", 1.86, 2, 4, 2.43, 2.45, 22.8, 0.01], ["Ge", 2.94, 2, 4, 2.42, 2.46, 23.2, 0.01], ["Ge", 3.42, 2, 4, 2.46, 2.49, 23.8, 0.02], ["Ge", 5.23, 2, 4, 2.38, 2.42, 21.9, 0.0], ["Ge", "bulk", null, 4, 2.46, 2.46, 22.9, 0.0]]}, "band_edges_eV": {"about": "The bicrystal's levels are of its sampled k-points alone, which can miss their extremes by tenths of an eV, and a level within about 0.05 eV of an edge can't be told from it. The grains' edges are the perfect crystal's, aligned by the potentials at the atoms in their middles, and where the grains differ, the edge nearer to midgap is taken, and their offset alone narrows the cell's gap. A level beyond its edge, or a gap wider than the crystal's, comes from that sampling or the thin grains, and means only that no level was found in the gap there.", "r²SCAN": {"gap": 0.24, "the_perfect_crystal's_gap": 0.35, "highest_filled_level_over_the_valence_edge": -0.09, "lowest_empty_level_over_the_conduction_edge": -0.2}, "HSE06": {"gap": 0.59, "the_perfect_crystal's_gap": 0.71, "highest_filled_level_over_the_valence_edge": -0.12, "lowest_empty_level_over_the_conduction_edge": -0.24}}, "r²SCAN_other_forms": [{"repeat_in_coincidence_cells": 1, "boundary_energy_J_m2": 0.396, "excess_volume_A3_per_A2": 0.15}, {"repeat_in_coincidence_cells": 1, "boundary_energy_J_m2": 0.486, "excess_volume_A3_per_A2": 0.06}], "r²SCAN_structure": {"about": "The relaxed bicrystal, in Cartesian Å. One boundary lies at z = 15.17, and the other at about 0.", "cell": [[4.014, 0.0, 0.0], [0.0, 18.827, 0.0], [0.0, 0.0, 30.336]], "atoms": ["Ge 2.01 2.20 0.18", "Ge 0.00 5.64 0.40", "Ge 0.00 0.87 0.62", "Ge 2.01 4.40 1.13", "Ge 2.01 8.90 1.40", "Ge 0.00 7.61 1.86", "Ge 2.01 15.47 2.17", "Ge 0.00 11.99 2.21", "Ge 2.01 10.81 2.89", "Ge 0.00 0.19 2.94", "Ge 0.00 14.28 2.99", "Ge 2.01 17.67 3.42", "Ge 2.01 3.78 3.53", "Ge 0.00 2.43 4.04", "Ge 0.00 7.09 4.31", "Ge 2.01 5.82 4.91", "Ge 2.01 10.39 5.23", "Ge 0.00 13.88 5.44", "Ge 0.00 9.12 5.75", "Ge 2.01 17.29 5.90", "Ge 2.01 12.64 6.17", "Ge 0.00 2.00 6.46", "Ge 0.00 16.03 6.58", "Ge 2.01 0.70 7.00", "Ge 2.01 5.36 7.33", "Ge 0.00 4.05 7.84", "Ge 0.00 8.71 8.17", "Ge 2.01 12.21 8.59", "Ge 2.01 7.42 8.71", "Ge 0.00 15.61 9.00", "Ge 0.00 10.95 9.27", "Ge 2.01 0.30 9.42", "Ge 2.01 14.36 9.73", "Ge 0.00 17.85 9.94", "Ge 0.00 3.60 10.26", "Ge 2.01 2.32 10.86", "Ge 2.01 6.98 11.13", "Ge 0.00 5.63 11.64", "Ge 0.00 10.57 11.75", "Ge 2.01 13.96 12.18", "Ge 2.01 9.23 12.23", "Ge 0.00 17.43 12.28", "Ge 2.01 16.25 12.96", "Ge 0.00 12.77 13.00", "Ge 2.01 1.80 13.31", "Ge 0.00 0.52 13.77", "Ge 0.00 5.01 14.03", "Ge 2.01 8.54 14.55", "Ge 2.01 3.77 14.77", "Ge 0.00 7.21 14.99", "Ge 2.01 16.63 15.35", "Ge 0.00 13.18 15.57", "Ge 0.00 17.96 15.79", "Ge 2.01 14.42 16.30", "Ge 2.01 9.93 16.57", "Ge 0.00 11.21 17.03", "Ge 2.01 3.36 17.33", "Ge 0.00 6.84 17.38", "Ge 2.01 8.02 18.06", "Ge 0.00 18.64 18.11", "Ge 0.00 4.55 18.16", "Ge 2.01 1.16 18.59", "Ge 2.01 15.04 18.70", "Ge 0.00 16.39 19.21", "Ge 0.00 11.73 19.48", "Ge 2.01 13.01 20.08", "Ge 2.01 8.44 20.40", "Ge 0.00 4.95 20.60", "Ge 0.00 9.71 20.92", "Ge 2.01 1.54 21.06", "Ge 2.01 6.19 21.33", "Ge 0.00 16.83 21.63", "Ge 0.00 2.80 21.74", "Ge 2.01 18.13 22.17", "Ge 2.01 13.46 22.50", "Ge 0.00 14.78 23.01", "Ge 0.00 10.11 23.34", "Ge 2.01 6.62 23.76", "Ge 2.01 11.41 23.88", "Ge 0.00 3.22 24.17", "Ge 0.00 7.88 24.44", "Ge 2.01 18.53 24.59", "Ge 2.01 4.47 24.90", "Ge 0.00 0.98 25.10", "Ge 0.00 15.23 25.43", "Ge 2.01 16.51 26.03", "Ge 2.01 11.85 26.30", "Ge 0.00 13.20 26.81", "Ge 0.00 8.26 26.91", "Ge 2.01 4.87 27.35", "Ge 2.01 9.60 27.39", "Ge 0.00 1.40 27.45", "Ge 2.01 2.58 28.13", "Ge 0.00 6.05 28.17", "Ge 2.01 17.03 28.48", "Ge 0.00 18.31 28.94", "Ge 0.00 13.82 29.20", "Ge 2.01 10.28 29.72", "Ge 2.01 15.06 29.94", "Ge 0.00 11.61 30.15"]}, "notes_on_the_results": {"doubts": ["On the final mesh the cleaved cell has a force of 0.4 eV/Å left.", "The grains are distorted even in their middles (an atom's neighbours lie up to 0.19 Å from their places), so the two boundaries interact. ", "Its other forms may differ from it only in their grains' thickness.", "In HSE06 the cleaved cell is spin-polarised."]}, "run_times": ["search for the boundary's low forms, on Tersoff's potential for silicon (in LAMMPS) and the learned potential PET-MAD: 1,287 s on 16 vCPUs (AMD EPYC).", "search for the boundary's low forms, on Kumagai's potential for silicon (in LAMMPS) and the learned potential PET-MAD: 1,062 s on 16 vCPUs (Intel Xeon).", "r²SCAN relaxation of the bulk, in our DFT code (2 atoms): 6 s on 16 vCPUs (AMD EPYC).", "r²SCAN relaxation of one form of the boundary, with single points of it and of the perfect crystal, in our DFT code, 3 runs (100 to 104 atoms): 150 to 268 s each on 16 vCPUs (AMD EPYC).", "r²SCAN single points of the bicrystal and the perfect crystal, in our DFT code, 3 runs (100 to 104 atoms): 242 to 499 s each on 16 vCPUs (AMD EPYC, Intel Xeon).", "search for the weakest cut, on the learned potential PET-MAD (100 atoms): 105 s on 16 vCPUs (Intel Xeon).", "r²SCAN relaxation and single point of the cleaved cell, in our DFT code, 3 runs (48 to 100 atoms): 650 to 1,503 s each on 16 vCPUs (AMD EPYC, Intel Xeon).", "HSE06 relaxation of the bulk, in our DFT code (2 atoms): 26 s on 16 vCPUs (AMD EPYC).", "HSE06 single points of the bicrystal and the perfect crystal, in our DFT code (100 atoms): 44 s on one H100.", "HSE06 single point of the cleaved cell, in our DFT code (100 atoms): 41 s on one H100.", "PBEsol relaxation of the bulk, in our DFT code (2 atoms): 5 s on 16 vCPUs (AMD EPYC).", "PBEsol single points of the bicrystal and the perfect crystal, in our DFT code (100 atoms): 136 s on 16 vCPUs (AMD EPYC).", "PBEsol single point of the cleaved cell, in our DFT code (100 atoms): 395 s on 16 vCPUs (AMD EPYC).", "search for the perfect crystal's weakest flat cut, on the learned potential PET-MAD (48 atoms): 43 s on 8 vCPUs (Intel Xeon)."]}